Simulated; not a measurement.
{"material": "P6₃/m Si₃N₄(11-20) on Imma MgB₇(011)", "family": "junctions of semiconductors and insulators", "design": {"substrate": "MgB7", "film": "Si3N4", "fit": 1}, "method": "One abrupt interface between two stoichiometric slabs in vacuum, at 0 K, with the film strained to the substrate. Indices are on the axes of each space group's standard setting. Each crystal was relaxed beforehand in r²SCAN+rVV10 in VASP. The learned potential PET-MAD ranked its faces and endings, and with D3 chose the arrangement, and but for magnetic metals and some other magnets set the film's thinning and inner displacements and each slab's far face, which DFT holds as they are. r²SCAN+rVV10 in our DFT code (PAW, 480 eV, dipole correction) relaxed up to 6 Å on each side of the interface, and the same atoms of each slab alone, for up to three pairs of endings. The values are those of the pair with the highest work of separation less the cost of its two cuts, which is the potential's less what the bare slabs gain in DFT. Band edges are those of the unstrained bulk crystals in HSE06, plus any spin–orbit shift from r²SCAN in VASP, lined up by the atoms' potentials in each slab's middle, and followed to the interface along any field there.", "check_against_measurements": {"summary": "The valence offsets were compared with published measurements on 103 pairs, whatever face was measured, and the conduction offsets on 40, many of them derived from measured gaps. They were 0.91 and 0.93 eV off (root mean square). Half of the valence offsets were within 0.38 eV, but 19 missed by over 1 eV, and the worst by 3.9 eV. Sorted afterwards, those with a face that is said to be made neutral by a partly filled plane, or with a warning of a field, did no better than predicting no change, and those with a gap of over 6 eV were about 1.2 eV off. The work and the dipole are unchecked. About a fifth of the library was added after this comparison: most of its magnets, ordered alloys and semimetals, every crystal of over 24 atoms, and those with Pr, Nd or a noble gas.", "properties": {"valence offset": {"bar": "missed, with a mean error in a change of 0.92 eV, against a bar of 0.35 and 1.76 for predicting no change", "least_change_taken_as_resolved": "0.95 eV"}, "conduction offset": {"bar": "missed, with a mean error in a change of 0.70 eV, against a bar of 0.35 and 1.42 for predicting no change", "least_change_taken_as_resolved": "0.95 eV"}}}, "known_limit": "Our DFT code often warns that a k-mesh, which is shifted off Γ, lacks the crystal's symmetry. For 107 bulk crystals with that warning, the HSE06 gaps were within 0.1 eV of VASP's. Its effect on the slabs is untested.", "warnings": ["Only those faces of MgB₇ that have small cells were tried, so it may have one of lower energy.", "Nothing tests how far the two crystals would react in time, or whether this interface could be grown. Other faces, endings or oxygen contents can give very different values."], "caution": "Some of these results are doubtful; see the notes after them.", "substrate": {"formula": "MgB7", "space_group": "Imma", "lattice_lengths_A": [5.954, 10.416, 8.092], "face": "(011)", "cells_in_the_ending": 1, "outer_planes_before_relaxing": "MgB₅, B₄ at 1.1 Å, B at 1.3 Å, B at 2.0 Å", "on_the_relaxed_bare_face": "each element's outermost atom lies at a depth of 0.0 Å for B and 0.2 Å for Mg", "hse06_gap_eV": 2.15, "r2scan_rvv10_gap_without_spin_orbit_coupling_eV": 1.67, "spin_orbit_coupling_included": false, "bare_ionisation_energy_eV": 5.93, "bare_electron_affinity_eV": 3.78}, "film": {"formula": "Si3N4", "space_group": "P6_3/m", "lattice_lengths_A": [7.597, 7.597, 2.903], "face": "(11-20)", "cells_in_the_ending": 1, "outer_planes_before_relaxing": "N, Si₂N at 1.0 Å, N at 1.4 Å, SiN₂ at 2.4 Å (the cut goes through a plane of Si₂N₂, and leaves it partly filled, with N)", "on_the_relaxed_bare_face": "each element's outermost atom lies at a depth of 0.0 Å for N and 0.5 Å for Si", "note": "The lattice lengths are the unstrained crystal's, and the bare levels the strained film's.", "hse06_gap_eV": 5.79, "r2scan_rvv10_gap_without_spin_orbit_coupling_eV": 4.97, "spin_orbit_coupling_included": false, "bare_ionisation_energy_eV": 9.93, "bare_electron_affinity_eV": 4.13}, "fit": "2 cells of Si₃N₄(11-20) on 2 of MgB₇(011), with [0001] along [100], in 78.5 Å² and 332 atoms; the film is strained by +2.6% and +0.2% in the plane and −0.8% along its normal", "values": {"valence_offset_eV": -2.26, "conduction_offset_eV": 1.38, "work_of_separation_J_per_m2": 2.66, "shortest_distance_across_A": 1.56, "interface_dipole_eV": 1.74, "alignment": "straddling (type I), with the lower conduction edge in MgB₇ and the higher valence edge in MgB₇"}, "standard_errors": {}, "definitions": {"valence_offset_eV": "The film's valence edge less the substrate's.", "conduction_offset_eV": "The film's conduction edge less the substrate's.", "work_of_separation_J_per_m2": "The energy to part the interface into two relaxed slabs, with the film still strained.", "shortest_distance_across_A": "The shortest distance between an atom of the substrate and one of the film.", "interface_dipole_eV": "How far joining raises the film's levels against the substrate's, from where a common vacuum level puts them."}, "search": ["the learned potential PET-MAD, with D3's dispersion, relaxed 32 placings of 2 pairs of endings, and has a work of separation of 2.74 J/m² for this one", "MgB₇ ends, before relaxing and in one cell of its face, in MgB₅, B₄ at 1.1 Å, B at 1.3 Å, B at 2.0 Å", "Si₃N₄ ends, before relaxing and in one cell of its face, in N, Si₂N at 1.0 Å, N at 1.4 Å, SiN₂ at 2.4 Å (the cut goes through a plane of Si₂N₂, and leaves it partly filled, with N)"], "other_endings": ["in the same DFT with Si₃N₄ ending in Si₂N, N at 1.1 Å, N at 1.4 Å, SiN₂ at 2.3 Å (the cut goes through a plane of Si₂N₂, and leaves it partly filled, with Si₂N), which ranks 1.32 J/m² behind: valence offset +0.25 eV, conduction offset +3.89 eV, dipole +1.44 eV and work of separation 1.81 J/m², with a bare ionisation energy of 7.12 eV for Si₃N₄ and Si–B nearest across (its joined cell's furthest atom, of Si, moved 1.18 Å; less sure, for a field in a slab, next to no gap in the joined cell and states deep in a bare slab's gap)"], "bonding": "shortest distance across 1.56 Å (N–B, the film's atom first); contacts within 1.17 times their covalent radii and 0.7 Å of both atoms' shortest: N–B 7.6 per nm² at 1.56–1.76 Å, Si–B 5.1 per nm² at 2.08–2.24 Å, N–Mg 1.3 per nm² at 2.22 Å", "structure": {"cell_A": [[5.954, 0.0, 0.0], [0.0, 13.19, 0.0], [0.0, 0.0, 51.84]], "symbols": "B B Mg B B B B B B B B B B B B Mg Mg B B B B B B B B B B B B Mg B B B B Mg B B B B B B B B B B B B Mg Mg B B B B B B B B B B B B Mg B B B B Mg B B B B B B B B B B B B Mg Mg B B B B B B B B B B B B Mg B B B B Mg B B B B B B B B B B B B Mg Mg B B B B B B B B B B B B Mg B B B B Mg B B B B B B B B B B B B Mg Mg B B B B B B B B B B B B Mg B B B B Mg B B B B B B B B B B B B Mg Mg B B B B B B B B B B B B Mg B B N Si N Si N Si N N Si N N Si N Si Si N Si N N Si N N Si N N Si N Si Si N Si N N Si N N Si N N Si N Si Si N Si N N Si N N Si N N Si N Si Si N Si N N Si N N Si N Si N Si N N Si N Si N Si N N Si N N Si N Si Si N Si N N Si N N Si N N Si N Si Si N Si N N Si N N Si N N Si N Si Si N Si N N Si N N Si N N Si N Si Si N Si N N Si N N Si N Si N Si N", "substrate_atoms": 192, "positions_from_the_learned_potential_A": [[3.83, 2.18, 6.79], [2.13, 2.18, 6.79], [3.0, 4.42, 6.94], [1.6, 0.4, 6.84], [4.36, 0.41, 6.84], [5.95, 5.99, 7.08], [0.0, 0.29, 7.37], [2.98, 1.0, 7.71], [0.91, 2.99, 7.76], [5.04, 2.99, 7.77], [0.0, 4.53, 8.0], [5.95, 1.72, 8.59], [1.45, 4.09, 9.04], [4.51, 4.1, 9.05], [2.98, 4.87, 9.18], [4.44, 6.51, 9.14], [1.51, 6.5, 9.14], [2.98, 1.47, 9.48], [4.49, 2.37, 9.43], [1.47, 2.37, 9.43], [0.0, 4.81, 9.85], [0.0, 1.98, 10.43], [5.04, 3.52, 10.7], [0.92, 3.52, 10.7], [2.98, 5.56, 10.78], [5.95, 6.39, 10.74], [0.0, 0.64, 11.51], [4.45, 6.16, 11.64], [1.51, 6.16, 11.64], [2.98, 1.88, 11.69], [2.05, 4.41, 11.79], [3.9, 4.41, 11.79], [0.93, 0.48, 13.06], [5.03, 0.48, 13.06], [0.0, 3.01, 13.15], [1.51, 5.32, 13.21], [4.45, 5.32, 13.21], [2.98, 4.25, 13.33], [0.0, 5.15, 14.06], [2.98, 5.94, 14.08], [3.9, 1.35, 14.16], [2.05, 1.35, 14.16], [2.98, 2.88, 14.4], [2.98, 0.07, 15.02], [4.45, 2.5, 15.4], [1.51, 2.5, 15.4], [0.0, 3.37, 15.45], [1.49, 4.93, 15.62], [4.47, 4.93, 15.62], [2.98, 6.49, 15.78], [1.51, 0.77, 15.83], [4.45, 0.77, 15.83], [2.98, 3.19, 16.21], [2.98, 0.38, 16.84], [2.05, 1.92, 17.07], [3.9, 1.92, 17.07], [0.0, 3.92, 17.16], [2.98, 4.71, 17.17], [0.0, 5.6, 17.9], [1.47, 4.53, 18.03], [4.48, 4.53, 18.03], [0.0, 0.25, 18.08], [5.03, 2.78, 18.18], [0.93, 2.78, 18.18], [0.93, 5.45, 19.45], [5.03, 5.45, 19.45], [2.98, 1.38, 19.54], [4.48, 3.69, 19.6], [1.47, 3.69, 19.6], [0.0, 2.62, 19.72], [2.98, 3.47, 20.49], [5.95, 4.27, 20.39], [3.88, 6.34, 20.41], [2.05, 6.34, 20.41], [0.03, 1.28, 20.9], [2.97, 5.03, 21.26], [1.52, 0.88, 21.95], [4.53, 0.9, 22.01], [3.01, 1.76, 22.03], [4.52, 3.34, 22.12], [1.46, 3.34, 22.12], [5.94, 5.06, 21.83], [1.51, 5.76, 22.02], [4.41, 5.78, 22.01], [0.07, 1.56, 22.74], [2.96, 5.38, 23.01], [5.16, 0.36, 23.67], [1.03, 0.31, 23.67], [2.99, 2.37, 23.94], [0.04, 2.94, 23.88], [3.0, 4.04, 23.99], [4.44, 3.29, 24.58], [1.53, 3.36, 24.58], [5.83, 5.34, 24.01], [2.07, 1.3, 24.9], [4.92, 1.57, 24.94], [0.85, 8.77, 6.79], [5.11, 8.77, 6.79], [0.02, 11.01, 6.94], [4.58, 7.0, 6.84], [1.38, 7.01, 6.84], [2.98, 12.58, 7.08], [2.98, 6.88, 7.37], [0.0, 7.6, 7.71], [3.89, 9.58, 7.76], [2.07, 9.58, 7.77], [2.98, 11.12, 8.0], [2.98, 8.31, 8.59], [4.43, 10.69, 9.04], [1.53, 10.69, 9.05], [0.0, 11.46, 9.18], [1.46, 13.1, 9.14], [4.49, 13.1, 9.14], [0.0, 8.07, 9.48], [1.51, 8.96, 9.43], [4.44, 8.96, 9.43], [2.98, 11.4, 9.85], [2.98, 8.57, 10.43], [2.06, 10.12, 10.7], [3.9, 10.12, 10.7], [5.95, 12.15, 10.78], [2.98, 12.98, 10.74], [2.98, 7.23, 11.51], [1.47, 12.76, 11.64], [4.48, 12.76, 11.64], [0.0, 8.47, 11.69], [5.03, 11.0, 11.79], [0.93, 11.0, 11.79], [3.9, 7.08, 13.06], [2.05, 7.08, 13.06], [2.98, 9.61, 13.15], [4.48, 11.92, 13.21], [1.47, 11.92, 13.21], [0.0, 10.85, 13.33], [2.98, 11.74, 14.06], [0.0, 12.53, 14.08], [0.93, 7.94, 14.16], [5.03, 7.94, 14.16], [0.0, 9.47, 14.4], [0.0, 6.67, 15.02], [1.47, 9.09, 15.4], [4.48, 9.09, 15.4], [2.98, 9.96, 15.45], [4.47, 11.52, 15.62], [1.49, 11.52, 15.62], [0.0, 13.08, 15.78], [4.48, 7.36, 15.83], [1.47, 7.36, 15.83], [0.0, 9.78, 16.21], [0.0, 6.98, 16.84], [5.03, 8.51, 17.07], [0.93, 8.51, 17.07], [2.98, 10.51, 17.16], [0.0, 11.3, 17.17], [2.98, 12.2, 17.9], [4.45, 11.13, 18.03], [1.51, 11.13, 18.03], [2.98, 6.84, 18.08], [2.05, 9.37, 18.18], [3.9, 9.37, 18.18], [3.9, 12.04, 19.45], [2.05, 12.04, 19.45], [0.0, 7.98, 19.54], [1.51, 10.29, 19.6], [4.45, 10.29, 19.6], [2.98, 9.22, 19.72], [5.94, 10.1, 20.5], [2.98, 10.91, 20.49], [0.95, 12.94, 20.67], [5.03, 12.94, 20.69], [2.95, 7.87, 20.68], [0.01, 11.68, 21.53], [4.41, 7.51, 21.64], [1.49, 7.5, 21.64], [5.92, 8.4, 21.7], [1.47, 9.95, 22.07], [4.46, 9.97, 22.1], [2.98, 11.48, 22.36], [4.5, 12.37, 22.42], [1.5, 12.34, 22.37], [2.93, 8.16, 22.5], [0.02, 11.93, 23.42], [2.01, 6.85, 23.22], [3.85, 6.86, 23.2], [5.89, 8.83, 23.45], [2.93, 9.62, 23.66], [5.9, 10.37, 24.34], [1.33, 9.3, 24.46], [4.47, 9.39, 24.5], [2.09, 11.41, 25.0], [4.94, 7.59, 24.2], [0.82, 7.55, 24.19], [2.47, 3.78, 45.05], [0.98, 4.12, 44.49], [0.98, 6.04, 44.19], [2.47, 6.75, 43.79], [0.98, 10.18, 43.73], [2.47, 9.87, 43.09], [2.47, 8.03, 42.74], [0.99, 3.74, 42.66], [0.99, 2.33, 41.8], [2.48, 1.46, 41.62], [2.47, 10.42, 41.35], [0.99, 4.82, 41.37], [2.48, 5.71, 41.24], [2.48, 7.49, 41.14], [0.99, 10.83, 40.58], [0.99, 12.6, 40.36], [2.47, 0.29, 40.29], [0.99, 7.83, 40.32], [0.99, 3.5, 40.09], [2.48, 3.09, 39.14], [2.48, 1.41, 38.94], [0.99, 10.2, 38.95], [0.99, 8.49, 38.74], [2.48, 8.0, 37.95], [2.47, 3.86, 37.59], [0.99, 11.24, 37.57], [2.47, 12.18, 37.54], [2.48, 0.72, 37.36], [0.99, 4.3, 36.77], [0.99, 6.03, 36.59], [2.48, 6.96, 36.56], [0.99, 1.15, 36.54], [0.99, 10.21, 36.18], [2.47, 9.72, 35.39], [2.48, 8.0, 35.17], [0.99, 3.61, 35.18], [0.99, 1.89, 34.97], [2.48, 1.4, 34.18], [2.47, 10.45, 33.82], [0.99, 4.65, 33.8], [2.47, 5.58, 33.77], [2.48, 7.31, 33.59], [0.99, 10.89, 33.0], [0.99, 12.62, 32.82], [2.48, 0.36, 32.79], [0.99, 7.75, 32.77], [0.99, 3.62, 32.41], [2.47, 3.12, 31.62], [2.45, 1.4, 31.39], [0.99, 10.23, 31.43], [1.03, 8.54, 31.24], [2.48, 7.97, 30.49], [2.5, 3.74, 30.01], [0.98, 11.3, 30.06], [2.46, 12.21, 29.97], [2.41, 0.75, 29.77], [1.02, 4.17, 29.2], [1.06, 5.92, 29.18], [2.54, 6.92, 29.12], [0.9, 1.14, 28.9], [1.0, 10.17, 28.74], [2.52, 9.82, 27.77], [2.65, 8.02, 27.81], [1.04, 3.54, 27.59], [0.85, 1.79, 27.27], [2.32, 1.28, 26.43], [1.37, 4.56, 26.23], [2.81, 5.66, 26.28], [2.82, 7.41, 26.24], [1.31, 8.06, 25.57], [5.45, 3.78, 45.05], [3.96, 4.12, 44.49], [3.96, 6.04, 44.19], [5.45, 6.75, 43.79], [3.96, 10.18, 43.73], [5.45, 9.87, 43.09], [5.45, 8.03, 42.74], [3.96, 3.74, 42.66], [3.97, 2.33, 41.8], [5.45, 1.46, 41.62], [5.45, 10.42, 41.35], [3.97, 4.82, 41.37], [5.46, 5.71, 41.24], [5.45, 7.49, 41.14], [3.96, 10.83, 40.58], [3.96, 12.6, 40.36], [5.45, 0.29, 40.29], [3.97, 7.83, 40.32], [3.96, 3.5, 40.09], [5.45, 3.09, 39.14], [5.45, 1.41, 38.94], [3.96, 10.2, 38.95], [3.96, 8.49, 38.74], [5.45, 8.0, 37.95], [5.45, 3.86, 37.59], [3.96, 11.24, 37.57], [5.45, 12.18, 37.54], [5.45, 0.72, 37.36], [3.96, 4.3, 36.77], [3.96, 6.03, 36.59], [5.45, 6.96, 36.56], [3.97, 1.15, 36.54], [3.96, 10.21, 36.18], [5.45, 9.72, 35.39], [5.45, 8.0, 35.17], [3.96, 3.61, 35.18], [3.96, 1.89, 34.97], [5.45, 1.4, 34.18], [5.45, 10.45, 33.82], [3.96, 4.65, 33.8], [5.45, 5.58, 33.77], [5.45, 7.31, 33.59], [3.96, 10.89, 33.0], [3.96, 12.62, 32.82], [5.45, 0.36, 32.79], [3.97, 7.75, 32.77], [3.96, 3.62, 32.41], [5.45, 3.12, 31.62], [5.42, 1.41, 31.39], [3.95, 10.23, 31.42], [3.93, 8.53, 31.24], [5.46, 8.16, 30.33], [5.48, 3.77, 30.0], [3.95, 11.3, 30.05], [5.44, 12.21, 30.03], [5.39, 0.74, 29.78], [3.98, 4.18, 29.2], [4.0, 5.93, 29.2], [5.51, 6.76, 29.16], [3.89, 1.14, 28.91], [4.02, 10.18, 28.73], [5.49, 9.31, 28.69], [5.61, 7.86, 27.87], [3.98, 3.55, 27.59], [3.84, 1.8, 27.29], [5.29, 1.38, 26.43], [4.24, 4.57, 26.22], [5.78, 5.6, 26.18], [5.79, 7.38, 26.27], [4.35, 8.08, 25.55]], "relaxed_positions_A": [[3.83, 2.18, 6.79], [2.13, 2.18, 6.79], [3.0, 4.42, 6.94], [1.6, 0.4, 6.84], [4.36, 0.41, 6.84], [5.95, 5.99, 7.08], [0.0, 0.29, 7.37], [2.98, 1.0, 7.71], [0.91, 2.99, 7.76], [5.04, 2.99, 7.77], [0.0, 4.53, 8.0], [5.95, 1.72, 8.59], [1.45, 4.09, 9.04], [4.51, 4.1, 9.05], [2.98, 4.87, 9.18], [4.44, 6.51, 9.14], [1.51, 6.5, 9.14], [2.98, 1.47, 9.48], [4.49, 2.37, 9.43], [1.47, 2.37, 9.43], [0.0, 4.81, 9.85], [0.0, 1.98, 10.43], [5.04, 3.52, 10.7], [0.92, 3.52, 10.7], [2.98, 5.56, 10.78], [5.95, 6.39, 10.74], [0.0, 0.64, 11.51], [4.45, 6.16, 11.64], [1.51, 6.16, 11.64], [2.98, 1.88, 11.69], [2.05, 4.41, 11.79], [3.9, 4.41, 11.79], [0.93, 0.48, 13.06], [5.03, 0.48, 13.06], [0.0, 3.01, 13.15], [1.51, 5.32, 13.21], [4.45, 5.32, 13.21], [2.98, 4.25, 13.33], [0.0, 5.15, 14.06], [2.98, 5.94, 14.08], [3.9, 1.35, 14.16], [2.05, 1.35, 14.16], [2.98, 2.88, 14.4], [2.98, 0.07, 15.02], [4.45, 2.5, 15.4], [1.51, 2.5, 15.4], [0.0, 3.37, 15.45], [1.49, 4.93, 15.62], [4.47, 4.93, 15.62], [2.98, 6.49, 15.78], [1.51, 0.77, 15.83], [4.45, 0.77, 15.83], [2.98, 3.19, 16.21], [2.98, 0.38, 16.84], [2.05, 1.92, 17.07], [3.9, 1.92, 17.07], [0.0, 3.92, 17.16], [2.98, 4.71, 17.17], [0.0, 5.6, 17.9], [1.47, 4.53, 18.03], [4.48, 4.53, 18.03], [0.0, 0.25, 18.08], [5.03, 2.78, 18.18], [0.93, 2.78, 18.18], [0.93, 5.45, 19.45], [5.03, 5.45, 19.45], [2.98, 1.38, 19.54], [4.48, 3.69, 19.6], [1.47, 3.69, 19.6], [0.0, 2.62, 19.72], [2.98, 3.5, 20.47], [5.95, 4.25, 20.39], [3.88, 6.34, 20.43], [2.05, 6.33, 20.43], [0.03, 1.29, 20.89], [2.97, 5.04, 21.27], [1.54, 0.89, 21.95], [4.53, 0.91, 22.0], [3.02, 1.75, 22.05], [4.51, 3.32, 22.09], [1.47, 3.33, 22.1], [5.94, 5.06, 21.85], [1.53, 5.76, 22.04], [4.39, 5.77, 22.04], [0.08, 1.56, 22.75], [2.96, 5.38, 23.03], [5.17, 0.36, 23.66], [1.02, 0.29, 23.64], [2.99, 2.35, 23.97], [0.03, 2.98, 23.88], [2.99, 4.01, 24.01], [4.43, 3.28, 24.62], [1.52, 3.35, 24.59], [5.82, 5.4, 24.04], [2.07, 1.27, 24.92], [4.89, 1.52, 24.96], [0.85, 8.77, 6.79], [5.11, 8.77, 6.79], [0.02, 11.01, 6.94], [4.58, 7.0, 6.84], [1.38, 7.01, 6.84], [2.98, 12.58, 7.08], [2.98, 6.88, 7.37], [0.0, 7.6, 7.71], [3.89, 9.58, 7.76], [2.07, 9.58, 7.77], [2.98, 11.12, 8.0], [2.98, 8.31, 8.59], [4.43, 10.69, 9.04], [1.53, 10.69, 9.05], [0.0, 11.46, 9.18], [1.46, 13.1, 9.14], [4.49, 13.1, 9.14], [0.0, 8.07, 9.48], [1.51, 8.96, 9.43], [4.44, 8.96, 9.43], [2.98, 11.4, 9.85], [2.98, 8.57, 10.43], [2.06, 10.12, 10.7], [3.9, 10.12, 10.7], [5.95, 12.15, 10.78], [2.98, 12.98, 10.74], [2.98, 7.23, 11.51], [1.47, 12.76, 11.64], [4.48, 12.76, 11.64], [0.0, 8.47, 11.69], [5.03, 11.0, 11.79], [0.93, 11.0, 11.79], [3.9, 7.08, 13.06], [2.05, 7.08, 13.06], [2.98, 9.61, 13.15], [4.48, 11.92, 13.21], [1.47, 11.92, 13.21], [0.0, 10.85, 13.33], [2.98, 11.74, 14.06], [0.0, 12.53, 14.08], [0.93, 7.94, 14.16], [5.03, 7.94, 14.16], [0.0, 9.47, 14.4], [0.0, 6.67, 15.02], [1.47, 9.09, 15.4], [4.48, 9.09, 15.4], [2.98, 9.96, 15.45], [4.47, 11.52, 15.62], [1.49, 11.52, 15.62], [0.0, 13.08, 15.78], [4.48, 7.36, 15.83], [1.47, 7.36, 15.83], [0.0, 9.78, 16.21], [0.0, 6.98, 16.84], [5.03, 8.51, 17.07], [0.93, 8.51, 17.07], [2.98, 10.51, 17.16], [0.0, 11.3, 17.17], [2.98, 12.2, 17.9], [4.45, 11.13, 18.03], [1.51, 11.13, 18.03], [2.98, 6.84, 18.08], [2.05, 9.37, 18.18], [3.9, 9.37, 18.18], [3.9, 12.04, 19.45], [2.05, 12.04, 19.45], [0.0, 7.98, 19.54], [1.51, 10.29, 19.6], [4.45, 10.29, 19.6], [2.98, 9.22, 19.72], [5.95, 10.12, 20.5], [2.98, 10.9, 20.5], [0.96, 12.95, 20.65], [5.03, 12.95, 20.68], [2.96, 7.85, 20.69], [0.01, 11.69, 21.52], [4.41, 7.51, 21.65], [1.48, 7.5, 21.66], [5.92, 8.39, 21.73], [1.46, 9.96, 22.11], [4.48, 9.98, 22.15], [2.99, 11.51, 22.27], [4.5, 12.37, 22.4], [1.51, 12.35, 22.34], [2.94, 8.15, 22.52], [0.03, 11.92, 23.41], [2.01, 6.85, 23.26], [3.85, 6.86, 23.24], [5.9, 8.85, 23.51], [2.93, 9.54, 23.69], [5.92, 10.39, 24.4], [1.34, 9.3, 24.49], [4.47, 9.42, 24.53], [2.24, 11.28, 25.06], [4.96, 7.58, 24.26], [0.81, 7.53, 24.26], [2.48, 3.75, 45.1], [0.99, 4.09, 44.54], [0.99, 6.01, 44.24], [2.48, 6.72, 43.83], [0.99, 10.14, 43.77], [2.48, 9.83, 43.14], [2.48, 8.0, 42.79], [0.99, 3.7, 42.71], [0.99, 2.3, 41.85], [2.48, 1.43, 41.67], [2.48, 10.38, 41.4], [0.99, 4.79, 41.41], [2.48, 5.68, 41.29], [2.48, 7.46, 41.18], [0.99, 10.8, 40.63], [0.99, 12.57, 40.41], [2.48, 0.25, 40.34], [0.99, 7.8, 40.36], [0.99, 3.46, 40.13], [2.48, 3.06, 39.18], [2.48, 1.37, 38.99], [0.99, 10.17, 39.0], [0.99, 8.45, 38.78], [2.48, 7.96, 37.99], [2.48, 3.82, 37.63], [0.99, 11.21, 37.62], [2.48, 12.14, 37.59], [2.48, 0.68, 37.4], [0.99, 4.26, 36.82], [0.99, 5.99, 36.63], [2.48, 6.93, 36.6], [0.99, 1.12, 36.58], [0.99, 10.18, 36.22], [2.48, 9.68, 35.43], [2.48, 7.97, 35.22], [0.99, 3.58, 35.23], [0.99, 1.86, 35.01], [2.48, 1.37, 34.22], [2.48, 10.42, 33.86], [0.99, 4.61, 33.85], [2.48, 5.55, 33.82], [2.48, 7.28, 33.63], [0.99, 10.86, 33.05], [0.99, 12.59, 32.86], [2.48, 0.33, 32.83], [0.99, 7.72, 32.81], [0.99, 3.58, 32.45], [2.48, 3.09, 31.66], [2.45, 1.37, 31.44], [1.0, 10.2, 31.47], [1.03, 8.5, 31.27], [2.49, 7.93, 30.54], [2.51, 3.7, 30.06], [0.99, 11.26, 30.09], [2.47, 12.17, 30.04], [2.41, 0.71, 29.81], [1.03, 4.13, 29.23], [1.08, 5.88, 29.23], [2.55, 6.89, 29.15], [0.91, 1.1, 28.95], [1.01, 10.14, 28.78], [2.54, 9.81, 27.75], [2.67, 8.0, 27.86], [1.05, 3.5, 27.63], [0.85, 1.75, 27.3], [2.32, 1.26, 26.46], [1.36, 4.55, 26.28], [2.81, 5.64, 26.34], [2.83, 7.4, 26.28], [1.33, 8.03, 25.65], [5.45, 3.75, 45.1], [3.97, 4.09, 44.54], [3.97, 6.01, 44.24], [5.45, 6.72, 43.83], [3.97, 10.14, 43.77], [5.45, 9.83, 43.14], [5.45, 8.0, 42.79], [3.97, 3.7, 42.71], [3.97, 2.3, 41.85], [5.46, 1.43, 41.67], [5.46, 10.38, 41.4], [3.97, 4.79, 41.41], [5.46, 5.68, 41.29], [5.46, 7.46, 41.18], [3.97, 10.8, 40.63], [3.97, 12.57, 40.41], [5.46, 0.25, 40.34], [3.97, 7.8, 40.36], [3.97, 3.46, 40.13], [5.46, 3.06, 39.18], [5.46, 1.37, 38.99], [3.97, 10.17, 39.0], [3.97, 8.45, 38.78], [5.46, 7.96, 37.99], [5.46, 3.82, 37.63], [3.97, 11.21, 37.62], [5.46, 12.14, 37.59], [5.46, 0.68, 37.4], [3.97, 4.26, 36.82], [3.97, 5.99, 36.63], [5.46, 6.93, 36.6], [3.97, 1.12, 36.58], [3.97, 10.18, 36.22], [5.46, 9.68, 35.43], [5.46, 7.97, 35.22], [3.97, 3.58, 35.23], [3.97, 1.86, 35.01], [5.46, 1.37, 34.22], [5.46, 10.42, 33.86], [3.97, 4.61, 33.85], [5.46, 5.55, 33.82], [5.46, 7.28, 33.63], [3.97, 10.86, 33.05], [3.97, 12.59, 32.86], [5.46, 0.33, 32.83], [3.97, 7.72, 32.81], [3.97, 3.58, 32.45], [5.46, 3.09, 31.66], [5.42, 1.37, 31.44], [3.96, 10.2, 31.47], [3.94, 8.5, 31.27], [5.47, 8.1, 30.39], [5.49, 3.73, 30.06], [3.96, 11.26, 30.09], [5.45, 12.18, 30.1], [5.39, 0.71, 29.82], [3.99, 4.15, 29.25], [4.02, 5.9, 29.25], [5.53, 6.73, 29.19], [3.89, 1.11, 28.95], [4.04, 10.15, 28.78], [5.5, 9.29, 28.68], [5.64, 7.82, 27.9], [3.98, 3.52, 27.65], [3.83, 1.79, 27.32], [5.29, 1.36, 26.46], [4.25, 4.56, 26.28], [5.78, 5.55, 26.25], [5.8, 7.36, 26.27], [4.34, 8.05, 25.63]], "largest_force_eV_per_A": 0.044}, "notes_on_the_results": {"warnings": ["The slab of MgB₇ carries a field, by which its levels are put 0.15 eV lower at the interface than in its middle. The values are less sure for that.", "Alone, the slab of MgB₇ has states deep in its gap, as a face that isn't fully reconstructed does. Its bare levels, the dipole and the work may therefore be far from a real surface's, and so may the line-up where the crystals hardly bond.", "The slab of Si₃N₄ carries a field, by which its levels are put 0.21 eV higher at the interface than in its middle. The values are less sure for that.", "Alone, the slab of Si₃N₄ has states deep in its gap, as a face that isn't fully reconstructed does. Its bare levels, the dipole and the work may therefore be far from a real surface's, and so may the line-up where the crystals hardly bond.", "The joined cell has next to no gap in r²SCAN, so the offsets depend on how the states there are filled."]}, "run_times": ["structure search with the learned potential PET-MAD and D3 (332 atoms): 1,081 s on 16 vCPUs (Intel Xeon).", "r²SCAN+rVV10 potentials and edges of a bulk crystal in our DFT code, 2 runs (14 to 32 atoms): 7 to 11 s each on 16 vCPUs (AMD EPYC, Intel Xeon).", "HSE06 band edges of a bulk crystal in our DFT code, 2 runs (14 to 32 atoms): 12 to 22 s each on 16 vCPUs (AMD EPYC, Intel Xeon).", "r²SCAN+rVV10 relaxation of a slab in our DFT code, 5 runs (140 to 332 atoms): 246 to 1,924 s each on 16 vCPUs (AMD EPYC, Intel Xeon).", "r²SCAN+rVV10 single point of a slab in our DFT code, 5 runs (140 to 332 atoms): 64 to 298 s each on 16 vCPUs (AMD EPYC, Intel Xeon)."]}